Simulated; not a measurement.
{"material": "Pbam PbZrO₃(100) on P6₃/mmc WS₂(0001)", "family": "junctions of semiconductors and insulators", "design": {"substrate": "WS2", "film": "PbZrO3", "fit": 1}, "method": "One abrupt interface between two stoichiometric slabs in vacuum, at 0 K, with the film strained to the substrate. Indices are on the axes of each space group's standard setting. Each crystal was relaxed beforehand in r²SCAN+rVV10 in VASP. The learned potential PET-MAD ranked its faces and endings, and with D3 chose the arrangement, and but for magnetic metals and some other magnets set the film's thinning and inner displacements and each slab's far face, which DFT holds as they are. r²SCAN+rVV10 in our DFT code (PAW, 480 eV, dipole correction) relaxed up to 6 Å on each side of the interface, and the same atoms of each slab alone, for up to three pairs of endings. The values are those of the pair with the highest work of separation less the cost of its two cuts, which is the potential's less what the bare slabs gain in DFT. Band edges are those of the unstrained bulk crystals in HSE06, plus any spin–orbit shift from r²SCAN in VASP, lined up by the atoms' potentials in each slab's middle, and followed to the interface along any field there.", "check_against_measurements": {"summary": "The valence offsets were compared with published measurements on 103 pairs, whatever face was measured, and the conduction offsets on 40, many of them derived from measured gaps. They were 0.91 and 0.93 eV off (root mean square). Half of the valence offsets were within 0.38 eV, but 19 missed by over 1 eV, and the worst by 3.9 eV. Sorted afterwards, those with a face that is said to be made neutral by a partly filled plane, or with a warning of a field, did no better than predicting no change, and those with a gap of over 6 eV were about 1.2 eV off. The work and the dipole are unchecked. About a fifth of the library was added after this comparison: most of its magnets, ordered alloys and semimetals, every crystal of over 24 atoms, and those with Pr, Nd or a noble gas.", "properties": {"valence offset": {"bar": "missed, with a mean error in a change of 0.92 eV, against a bar of 0.35 and 1.76 for predicting no change", "least_change_taken_as_resolved": "0.95 eV"}, "conduction offset": {"bar": "missed, with a mean error in a change of 0.70 eV, against a bar of 0.35 and 1.42 for predicting no change", "least_change_taken_as_resolved": "0.95 eV"}}}, "warnings": ["Only those faces of PbZrO₃ that have small cells were tried, so it may have one of lower energy.", "Nothing tests how far the two crystals would react in time, or whether this interface could be grown. Other faces, endings or oxygen contents can give very different values."], "caution": "Some of these results are doubtful; see the notes after them.", "substrate": {"formula": "WS2", "space_group": "P6_3/mmc", "lattice_lengths_A": [3.167, 3.167, 12.419], "face": "(0001)", "cells_in_the_ending": 1, "outer_planes_before_relaxing": "S, W at 1.6 Å", "on_the_relaxed_bare_face": "each element's outermost atom lies at a depth of 0.0 Å for S and 1.6 Å for W", "hse06_gap_eV": 1.5, "r2scan_rvv10_gap_without_spin_orbit_coupling_eV": 1.11, "spin_orbit_coupling_included": true, "bare_ionisation_energy_eV": 5.46, "bare_electron_affinity_eV": 3.95}, "film": {"formula": "PbZrO3", "space_group": "Pbam", "lattice_lengths_A": [5.88, 11.804, 8.193], "face": "(100)", "cells_in_the_ending": 1, "outer_planes_before_relaxing": "PbO₂, PbZr₂ at 0.4 Å, O₆ at 1.7 Å, O₂ at 1.9 Å (the cut goes through a plane of Pb₂Zr₄O₂, and leaves it partly filled, with PbZr₂O₂)", "on_the_relaxed_bare_face": "each element's outermost atom lies at a depth of 0.0 Å for O, 0.5 Å for Zr and 0.7 Å for Pb", "note": "The lattice lengths are the unstrained crystal's, and the bare levels the strained film's.", "hse06_gap_eV": 3.53, "r2scan_rvv10_gap_without_spin_orbit_coupling_eV": 3.12, "spin_orbit_coupling_included": true, "bare_ionisation_energy_eV": 5.49, "bare_electron_affinity_eV": 1.95}, "fit": "1 cell of PbZrO₃(100) on 11 of WS₂(0001), with [001] along [5-4-10], in 95.6 Å² and 272 atoms; the film is strained by +3.3% and −4.3% in the plane and +1.0% along its normal", "values": {"valence_offset_eV": -0.03, "conduction_offset_eV": 2.0, "work_of_separation_J_per_m2": 0.29, "shortest_distance_across_A": 2.87, "interface_dipole_eV": -0.0, "alignment": "between types I and II, as the two valence edges are nearly level"}, "standard_errors": {}, "definitions": {"valence_offset_eV": "The film's valence edge less the substrate's.", "conduction_offset_eV": "The film's conduction edge less the substrate's.", "work_of_separation_J_per_m2": "The energy to part the interface into two relaxed slabs, with the film still strained.", "shortest_distance_across_A": "The shortest distance between an atom of the substrate and one of the film.", "interface_dipole_eV": "How far joining raises the film's levels against the substrate's, from where a common vacuum level puts them."}, "search": ["the learned potential PET-MAD, with D3's dispersion, relaxed 32 placings of 2 pairs of endings, and has a work of separation of 0.47 J/m² for this one", "WS₂ ends, before relaxing and in one cell of its face, in S, W at 1.6 Å", "PbZrO₃ ends, before relaxing and in one cell of its face, in PbO₂, PbZr₂ at 0.4 Å, O₆ at 1.7 Å, O₂ at 1.9 Å (the cut goes through a plane of Pb₂Zr₄O₂, and leaves it partly filled, with PbZr₂O₂)"], "other_endings": ["in the same DFT with PbZrO₃ ending in O₂, Pb₂Zr₂ at 0.4 Å, O₆ at 1.7 Å, O₂ at 1.9 Å (the cut goes through a plane of Pb₃Zr₄O₃, and leaves it partly filled, with Pb₂Zr₂O), which ranks 0.04 J/m² behind: valence offset +0.36 eV, conduction offset +2.39 eV, dipole +0.15 eV and work of separation 0.29 J/m², with a bare ionisation energy of 5.25 eV for PbZrO₃ and O–S nearest across (its joined cell's furthest atom, of O, moved 0.53 Å)"], "bonding": "shortest distance across 2.87 Å (O–S, the film's atom first); contacts within 1.17 times their covalent radii and 0.7 Å of both atoms' shortest: Zr–S 2.1 per nm² at 2.96–3.16 Å", "structure": {"cell_A": [[-1.584, 8.229, 0.0], [-11.086, -2.743, 0.0], [0.0, 0.0, 60.48]], "symbols": "S W S S W S S W S S W S S W S S W S S W S S W S S W S S W S S W S S W S S W S S W S S W S S W S S W S S W S S W S S W S S W S S W S S W S S W S S W S S W S S W S S W S S W S S W S S W S S W S S W S S W S S W S S W S S W S S W S S W S S W S S W S S W S S W S S W S O Pb O Zr Zr Pb O O O O O O O O O Pb Pb O Zr Zr Zr Zr O Pb Pb O O O O O O O O O O Pb Pb O Zr Zr Zr Zr O Pb Pb O O O O O O O O O O Pb Pb O Zr Zr Zr Zr O Pb Pb O O O O O O O O O O Pb Pb O Zr Zr Zr Zr O Pb Pb O O O O O O O O O O Pb Pb O Zr Zr Zr Zr O Pb Pb O O O O O O O O O O Pb Pb O Zr Zr Zr Zr O Pb Pb O O O O O O O O O Pb Zr Zr O Pb O", "substrate_atoms": 132, "positions_from_the_learned_potential_A": [[-7.92, 0.91, 7.48], [-9.5, 1.83, 9.04], [-7.92, 0.91, 10.61], [-9.5, 1.83, 13.66], [-7.92, 0.91, 15.22], [-9.5, 1.83, 16.78], [-7.92, 0.91, 19.87], [-9.5, 1.83, 21.43], [-7.92, 0.91, 22.99], [-9.5, 1.81, 26.03], [-7.91, 0.9, 27.61], [-9.5, 1.82, 29.17], [-9.5, 3.66, 7.48], [-11.09, 4.57, 9.04], [-9.5, 3.66, 10.61], [-11.09, 4.57, 13.66], [-9.5, 3.66, 15.22], [-11.09, 4.57, 16.78], [-9.5, 3.66, 19.87], [-11.09, 4.57, 21.43], [-9.5, 3.66, 22.99], [-11.08, 4.56, 26.04], [-9.49, 3.63, 27.59], [-11.07, 4.51, 29.15], [-4.75, 0.91, 7.48], [-6.34, 1.83, 9.04], [-4.75, 0.91, 10.61], [-6.33, 1.83, 13.66], [-4.75, 0.91, 15.22], [-6.33, 1.83, 16.78], [-4.75, 0.91, 19.87], [-6.33, 1.83, 21.43], [-4.75, 0.91, 22.99], [-6.33, 1.81, 26.05], [-4.75, 0.9, 27.62], [-6.34, 1.81, 29.18], [-6.33, 3.66, 7.48], [-7.92, 4.57, 9.04], [-6.33, 3.66, 10.61], [-7.92, 4.57, 13.66], [-6.33, 3.66, 15.22], [-7.92, 4.57, 16.78], [-6.33, 3.66, 19.87], [-7.92, 4.57, 21.43], [-6.33, 3.66, 22.99], [-7.91, 4.56, 26.04], [-6.33, 3.64, 27.61], [-7.92, 4.55, 29.17], [-7.92, 6.4, 7.48], [-7.92, -0.92, 9.04], [-7.92, 6.4, 10.61], [-7.92, -0.91, 13.66], [-7.92, 6.4, 15.22], [-7.92, -0.91, 16.78], [-7.92, 6.4, 19.87], [-7.92, -0.91, 21.43], [-7.92, 6.4, 22.99], [-7.92, -0.94, 26.06], [-7.91, 6.38, 27.62], [-7.92, -0.92, 29.17], [-1.58, 0.91, 7.48], [-3.17, 1.83, 9.04], [-1.58, 0.91, 10.61], [-3.17, 1.83, 13.66], [-1.58, 0.91, 15.22], [-3.17, 1.83, 16.78], [-1.58, 0.91, 19.87], [-3.17, 1.83, 21.43], [-1.58, 0.91, 22.99], [-3.16, 1.81, 26.05], [-1.58, 0.9, 27.62], [-3.17, 1.81, 29.17], [-3.17, 3.66, 7.48], [-4.75, 4.57, 9.04], [-3.17, 3.66, 10.61], [-4.75, 4.57, 13.66], [-3.17, 3.66, 15.22], [-4.75, 4.57, 16.78], [-3.17, 3.66, 19.87], [-4.75, 4.57, 21.43], [-3.17, 3.66, 22.99], [-4.75, 4.56, 26.05], [-3.17, 3.64, 27.6], [-4.75, 4.56, 29.17], [-4.75, 6.4, 7.48], [-4.75, -0.92, 9.04], [-4.75, 6.4, 10.61], [-4.75, -0.91, 13.66], [-4.75, 6.4, 15.22], [-4.75, -0.91, 16.78], [-4.75, 6.4, 19.87], [-4.75, -0.91, 21.43], [-4.75, 6.4, 22.99], [-4.75, -0.93, 26.05], [-4.75, 6.39, 27.62], [-4.75, -0.93, 29.18], [-9.5, -1.83, 7.48], [-11.09, -0.92, 9.04], [-9.5, -1.83, 10.61], [-11.09, -0.91, 13.66], [-9.5, -1.83, 15.22], [-11.09, -0.91, 16.78], [-9.5, -1.83, 19.87], [-11.09, -0.91, 21.43], [-9.5, -1.83, 22.99], [-11.08, -0.93, 26.06], [-9.49, -1.85, 27.63], [-11.08, -0.91, 29.16], [-11.08, 0.91, 7.48], [-1.58, 4.57, 9.04], [-11.09, 0.91, 10.61], [-1.58, 4.57, 13.66], [-11.09, 0.91, 15.22], [-1.58, 4.57, 16.78], [-11.09, 0.91, 19.87], [-1.58, 4.57, 21.43], [-11.09, 0.91, 22.99], [-1.58, 4.55, 26.03], [-11.08, 0.91, 27.6], [-1.59, 4.58, 29.13], [-1.58, 6.4, 7.48], [-3.17, 7.31, 9.04], [-1.58, 6.4, 10.61], [-3.17, 7.31, 13.66], [-1.58, 6.4, 15.22], [-3.17, 7.31, 16.78], [-1.58, 6.4, 19.87], [-3.17, 7.31, 21.43], [-1.58, 6.4, 22.99], [-3.17, 7.31, 26.05], [-1.59, 6.39, 27.59], [-3.15, 7.29, 29.18], [-2.85, 3.51, 53.0], [-11.03, 1.46, 52.36], [-3.83, 7.58, 52.93], [-2.62, 1.43, 52.45], [-3.39, 5.52, 52.46], [-5.23, -1.25, 52.09], [-4.12, 1.12, 51.35], [-4.88, 5.19, 51.35], [-7.71, 5.21, 50.99], [-6.77, 0.02, 50.92], [-1.93, 5.76, 51.22], [-1.22, 1.79, 51.17], [-10.22, 3.03, 51.05], [-9.73, 0.22, 51.07], [-5.92, 2.83, 49.66], [-7.57, -1.84, 49.71], [-8.59, 1.88, 49.93], [-6.18, 7.07, 49.75], [-11.67, 3.5, 49.67], [-10.91, -0.71, 49.68], [-6.2, 4.82, 49.66], [-5.4, 0.87, 49.62], [-11.75, 5.57, 49.6], [-3.01, 3.49, 49.39], [-3.97, 7.52, 49.32], [-11.73, 1.29, 49.25], [-4.53, 5.19, 48.42], [-3.75, 1.3, 48.42], [-1.0, 1.42, 48.07], [-1.92, 6.22, 48.07], [-6.59, 0.24, 48.05], [-7.54, 4.81, 48.11], [-9.56, -0.0, 48.16], [-10.23, 3.48, 48.12], [-2.64, 3.55, 46.99], [-12.1, 5.53, 46.98], [-11.25, 1.46, 46.94], [-4.11, 7.53, 46.83], [-8.12, 0.05, 46.72], [-8.9, 4.18, 46.73], [-2.58, 1.42, 46.66], [-3.36, 5.55, 46.66], [-9.65, 6.15, 46.55], [-5.7, 2.83, 46.44], [-6.55, 6.9, 46.41], [-8.18, 2.18, 46.4], [-4.16, 1.28, 45.39], [-4.82, 4.9, 45.39], [-7.6, 4.9, 45.22], [-6.67, 0.0, 45.19], [-2.02, 6.05, 45.2], [-1.15, 1.6, 45.22], [-10.1, 3.63, 45.02], [-9.45, 0.01, 45.03], [-6.07, 2.73, 44.01], [-9.29, 6.23, 44.01], [-8.56, 2.08, 43.97], [-6.19, 6.98, 43.86], [-11.69, 3.49, 43.75], [-10.9, -0.64, 43.76], [-6.15, 4.86, 43.69], [-5.36, 0.73, 43.68], [-11.74, 5.61, 43.59], [-3.02, 3.45, 43.47], [-3.75, 7.61, 43.44], [-11.62, 1.36, 43.43], [-4.56, 5.0, 42.42], [-3.9, 1.38, 42.42], [-1.12, 1.37, 42.25], [-2.06, 6.27, 42.22], [-6.7, 0.24, 42.23], [-7.57, 4.68, 42.24], [-9.7, -0.1, 42.05], [-10.37, 3.53, 42.05], [-2.64, 3.55, 41.04], [-12.1, 5.53, 41.04], [-11.25, 1.46, 41.0], [-4.11, 7.53, 40.89], [-8.12, 0.05, 40.78], [-8.9, 4.18, 40.79], [-2.58, 1.42, 40.72], [-3.36, 5.55, 40.72], [-9.65, 6.15, 40.61], [-5.7, 2.83, 40.5], [-6.55, 6.9, 40.47], [-8.18, 2.18, 40.46], [-4.16, 1.28, 39.45], [-4.82, 4.9, 39.45], [-7.6, 4.9, 39.28], [-6.67, 0.0, 39.25], [-2.02, 6.05, 39.26], [-1.15, 1.6, 39.28], [-10.1, 3.63, 39.08], [-9.45, 0.01, 39.09], [-6.07, 2.73, 38.07], [-9.29, 6.23, 38.07], [-8.56, 2.08, 38.03], [-6.19, 6.98, 37.91], [-11.69, 3.49, 37.81], [-10.9, -0.64, 37.82], [-6.15, 4.86, 37.75], [-5.36, 0.73, 37.74], [-11.74, 5.61, 37.65], [-2.95, 3.49, 37.4], [-2.09, -0.5, 37.56], [-11.51, 1.38, 37.51], [-4.75, 4.84, 36.25], [-4.05, 1.45, 36.34], [-1.3, 1.49, 36.45], [-2.25, 6.18, 36.48], [-6.73, 0.08, 36.39], [-7.72, 4.66, 36.48], [-9.75, -0.31, 36.04], [-10.57, 3.64, 36.03], [-2.51, 3.65, 35.16], [-11.86, 5.64, 35.12], [-11.2, 1.43, 35.02], [-4.11, 7.6, 34.9], [-8.05, 0.08, 34.8], [-8.87, 4.04, 34.87], [-2.61, 1.43, 34.77], [-3.37, 5.67, 34.8], [-9.66, 6.07, 34.77], [-5.67, 3.09, 34.49], [-6.69, 6.76, 34.79], [-8.39, 2.07, 34.86], [-4.0, 1.92, 33.38], [-4.55, 4.77, 33.4], [-7.47, 4.88, 33.61], [-6.51, -0.3, 33.5], [-1.92, 5.94, 33.37], [-1.15, 1.83, 33.36], [-10.1, 3.81, 33.12], [-9.3, -0.26, 33.1], [-8.99, 6.15, 32.35], [-11.63, 3.52, 32.03], [-10.85, -0.62, 32.04], [-12.0, 5.57, 31.72], [-3.16, 3.56, 32.11], [-11.42, 1.41, 31.71]], "relaxed_positions_A": [[-7.92, 0.91, 7.48], [-9.5, 1.83, 9.04], [-7.92, 0.91, 10.61], [-9.5, 1.83, 13.66], [-7.92, 0.91, 15.22], [-9.5, 1.83, 16.78], [-7.92, 0.91, 19.87], [-9.5, 1.83, 21.43], [-7.92, 0.91, 22.99], [-9.51, 1.8, 26.07], [-7.93, 0.89, 27.64], [-9.51, 1.8, 29.21], [-9.5, 3.66, 7.48], [-11.09, 4.57, 9.04], [-9.5, 3.66, 10.61], [-11.09, 4.57, 13.66], [-9.5, 3.66, 15.22], [-11.09, 4.57, 16.78], [-9.5, 3.66, 19.87], [-11.09, 4.57, 21.43], [-9.5, 3.66, 22.99], [-11.09, 4.55, 26.09], [-9.5, 3.62, 27.64], [-11.08, 4.52, 29.21], [-4.75, 0.91, 7.48], [-6.34, 1.83, 9.04], [-4.75, 0.91, 10.61], [-6.33, 1.83, 13.66], [-4.75, 0.91, 15.22], [-6.33, 1.83, 16.78], [-4.75, 0.91, 19.87], [-6.33, 1.83, 21.43], [-4.75, 0.91, 22.99], [-6.34, 1.8, 26.09], [-4.76, 0.89, 27.66], [-6.35, 1.8, 29.23], [-6.33, 3.66, 7.48], [-7.92, 4.57, 9.04], [-6.33, 3.66, 10.61], [-7.92, 4.57, 13.66], [-6.33, 3.66, 15.22], [-7.92, 4.57, 16.78], [-6.33, 3.66, 19.87], [-7.92, 4.57, 21.43], [-6.33, 3.66, 22.99], [-7.92, 4.55, 26.09], [-6.34, 3.63, 27.66], [-7.93, 4.54, 29.22], [-7.92, 6.4, 7.48], [-7.92, -0.92, 9.04], [-7.92, 6.4, 10.61], [-7.92, -0.91, 13.66], [-7.92, 6.4, 15.22], [-7.92, -0.91, 16.78], [-7.92, 6.4, 19.87], [-7.92, -0.91, 21.43], [-7.92, 6.4, 22.99], [-7.93, -0.95, 26.1], [-7.93, 6.37, 27.67], [-7.93, -0.92, 29.22], [-1.58, 0.91, 7.48], [-3.17, 1.83, 9.04], [-1.58, 0.91, 10.61], [-3.17, 1.83, 13.66], [-1.58, 0.91, 15.22], [-3.17, 1.83, 16.78], [-1.58, 0.91, 19.87], [-3.17, 1.83, 21.43], [-1.58, 0.91, 22.99], [-3.18, 1.8, 26.1], [-1.6, 0.89, 27.67], [-3.18, 1.81, 29.23], [-3.17, 3.66, 7.48], [-4.75, 4.57, 9.04], [-3.17, 3.66, 10.61], [-4.75, 4.57, 13.66], [-3.17, 3.66, 15.22], [-4.75, 4.57, 16.78], [-3.17, 3.66, 19.87], [-4.75, 4.57, 21.43], [-3.17, 3.66, 22.99], [-4.76, 4.55, 26.09], [-3.18, 3.63, 27.65], [-4.76, 4.54, 29.22], [-4.75, 6.4, 7.48], [-4.75, -0.92, 9.04], [-4.75, 6.4, 10.61], [-4.75, -0.91, 13.66], [-4.75, 6.4, 15.22], [-4.75, -0.91, 16.78], [-4.75, 6.4, 19.87], [-4.75, -0.91, 21.43], [-4.75, 6.4, 22.99], [-4.76, -0.94, 26.1], [-4.76, 6.38, 27.66], [-4.76, -0.94, 29.24], [-9.5, -1.83, 7.48], [-11.09, -0.92, 9.04], [-9.5, -1.83, 10.61], [-11.09, -0.91, 13.66], [-9.5, -1.83, 15.22], [-11.09, -0.91, 16.78], [-9.5, -1.83, 19.87], [-11.09, -0.91, 21.43], [-9.5, -1.83, 22.99], [-11.09, -0.94, 26.11], [-9.51, -1.86, 27.67], [-11.09, -0.91, 29.22], [-11.08, 0.91, 7.48], [-1.58, 4.57, 9.04], [-11.09, 0.91, 10.61], [-1.58, 4.57, 13.66], [-11.09, 0.91, 15.22], [-1.58, 4.57, 16.78], [-11.09, 0.91, 19.87], [-1.58, 4.57, 21.43], [-11.09, 0.91, 22.99], [-1.6, 4.55, 26.08], [-11.09, 0.91, 27.64], [-1.6, 4.55, 29.2], [-1.58, 6.4, 7.48], [-3.17, 7.31, 9.04], [-1.58, 6.4, 10.61], [-3.17, 7.31, 13.66], [-1.58, 6.4, 15.22], [-3.17, 7.31, 16.78], [-1.58, 6.4, 19.87], [-3.17, 7.31, 21.43], [-1.58, 6.4, 22.99], [-3.18, 7.3, 26.1], [-1.6, 6.38, 27.64], [-3.17, 7.28, 29.23], [-2.84, 3.53, 53.12], [-11.01, 1.49, 52.49], [-3.81, 7.61, 53.06], [-2.6, 1.46, 52.58], [-3.37, 5.55, 52.59], [-5.22, -1.22, 52.22], [-4.11, 1.15, 51.48], [-4.86, 5.21, 51.48], [-7.7, 5.23, 51.11], [-6.75, 0.05, 51.04], [-1.91, 5.79, 51.34], [-1.21, 1.82, 51.3], [-10.21, 3.06, 51.18], [-9.71, 0.25, 51.2], [-5.91, 2.86, 49.78], [-7.55, -1.82, 49.83], [-8.57, 1.9, 50.05], [-6.17, 7.1, 49.87], [-11.65, 3.53, 49.79], [-10.89, -0.68, 49.8], [-6.18, 4.85, 49.79], [-5.39, 0.9, 49.74], [-11.73, 5.59, 49.72], [-3.0, 3.52, 49.52], [-3.95, 7.55, 49.44], [-11.71, 1.32, 49.38], [-4.51, 5.22, 48.54], [-3.74, 1.32, 48.54], [-0.98, 1.45, 48.2], [-1.91, 6.24, 48.2], [-6.58, 0.27, 48.17], [-7.52, 4.84, 48.23], [-9.55, 0.02, 48.28], [-10.22, 3.51, 48.24], [-2.63, 3.58, 47.11], [-12.08, 5.56, 47.1], [-11.23, 1.48, 47.07], [-4.1, 7.55, 46.95], [-8.1, 0.08, 46.85], [-8.89, 4.2, 46.85], [-2.56, 1.45, 46.79], [-3.35, 5.58, 46.78], [-9.64, 6.18, 46.68], [-5.69, 2.85, 46.57], [-6.54, 6.92, 46.53], [-8.17, 2.21, 46.53], [-4.14, 1.3, 45.51], [-4.81, 4.93, 45.51], [-7.58, 4.93, 45.34], [-6.65, 0.03, 45.32], [-2.01, 6.07, 45.33], [-1.14, 1.63, 45.34], [-10.09, 3.65, 45.15], [-9.43, 0.03, 45.15], [-6.06, 2.76, 44.13], [-9.28, 6.26, 44.13], [-8.55, 2.1, 44.1], [-6.18, 7.01, 43.98], [-11.68, 3.51, 43.88], [-10.89, -0.61, 43.88], [-6.13, 4.88, 43.81], [-5.34, 0.76, 43.81], [-11.72, 5.64, 43.72], [-3.01, 3.48, 43.6], [-3.74, 7.64, 43.56], [-11.6, 1.39, 43.55], [-4.55, 5.03, 42.54], [-3.89, 1.41, 42.54], [-1.11, 1.4, 42.38], [-2.04, 6.3, 42.35], [-6.68, 0.26, 42.36], [-7.55, 4.71, 42.37], [-9.69, -0.07, 42.18], [-10.35, 3.56, 42.18], [-2.63, 3.58, 41.17], [-12.08, 5.56, 41.16], [-11.23, 1.48, 41.13], [-4.1, 7.55, 41.01], [-8.1, 0.08, 40.91], [-8.89, 4.2, 40.91], [-2.56, 1.45, 40.84], [-3.35, 5.58, 40.84], [-9.64, 6.18, 40.74], [-5.69, 2.85, 40.62], [-6.54, 6.92, 40.59], [-8.17, 2.21, 40.59], [-4.14, 1.3, 39.57], [-4.81, 4.93, 39.57], [-7.58, 4.93, 39.4], [-6.65, 0.03, 39.38], [-2.01, 6.07, 39.39], [-1.14, 1.63, 39.4], [-10.09, 3.65, 39.21], [-9.43, 0.03, 39.21], [-6.06, 2.76, 38.19], [-9.28, 6.26, 38.19], [-8.55, 2.1, 38.15], [-6.18, 7.01, 38.04], [-11.68, 3.51, 37.94], [-10.89, -0.61, 37.94], [-6.13, 4.88, 37.87], [-5.34, 0.76, 37.87], [-11.72, 5.64, 37.78], [-2.94, 3.49, 37.54], [-2.05, -0.49, 37.8], [-11.51, 1.4, 37.6], [-4.74, 4.87, 36.37], [-4.05, 1.48, 36.44], [-1.29, 1.49, 36.57], [-2.24, 6.25, 36.6], [-6.73, 0.11, 36.51], [-7.7, 4.69, 36.59], [-9.74, -0.3, 36.15], [-10.56, 3.67, 36.14], [-2.5, 3.67, 35.29], [-11.86, 5.66, 35.27], [-11.22, 1.45, 35.16], [-4.1, 7.61, 34.93], [-8.05, 0.11, 34.94], [-8.85, 4.07, 35.0], [-2.6, 1.42, 34.91], [-3.37, 5.69, 34.94], [-9.64, 6.1, 34.87], [-5.65, 3.09, 34.65], [-6.68, 6.79, 34.94], [-8.38, 2.09, 34.95], [-3.99, 1.93, 33.52], [-4.53, 4.76, 33.53], [-7.47, 4.92, 33.73], [-6.51, -0.27, 33.63], [-1.89, 5.84, 33.48], [-1.17, 1.97, 33.45], [-10.1, 3.88, 33.23], [-9.3, -0.3, 33.2], [-8.99, 6.18, 32.53], [-11.62, 3.53, 32.16], [-10.84, -0.59, 32.14], [-12.08, 5.57, 31.75], [-3.11, 3.57, 32.34], [-11.31, 1.46, 31.69]], "largest_force_eV_per_A": 0.056}, "notes_on_the_results": {"warnings": ["PbZrO₃'s bare levels, and so the dipole, are those of its partly filled plane, and may be far from a real surface's. So may the line-up, where the crystals hardly bond."]}, "run_times": ["structure search with the learned potential PET-MAD and D3 (272 atoms): 844 s on 16 vCPUs (AMD EPYC).", "r²SCAN+rVV10 potentials and edges of a bulk crystal in our DFT code, 2 runs (6 to 40 atoms): 7 to 16 s each on 16 vCPUs (AMD EPYC, Intel Xeon).", "HSE06 band edges of a bulk crystal in our DFT code (6 atoms): 10 s on 16 vCPUs (AMD EPYC).", "HSE06 band edges of a bulk crystal in our DFT code (40 atoms): 50 s on 60 vCPUs (AMD EPYC).", "r²SCAN+rVV10 relaxation of a slab in our DFT code, 5 runs (132 to 272 atoms): 89 to 2,807 s each on 16 vCPUs (AMD EPYC, Intel Xeon).", "r²SCAN+rVV10 single point of a slab in our DFT code, 2 runs (272 atoms): 276 to 308 s each on 60 vCPUs (AMD EPYC).", "r²SCAN+rVV10 single point of a slab in our DFT code, 3 runs (132 to 140 atoms): 181 to 191 s each on 16 vCPUs (Intel Xeon)."]}